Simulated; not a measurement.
{"property": "segregation of a dopant, solute or vacancy to a planar fault", "host": "Cu", "host_structure": "fcc", "fault": "top of the slip by 1/6[1 1 -2] on (1 1 1)", "guest": "Li on a site of Cu", "series": ["Guests on sites of Cu at the top of the slip by 1/6[1 1 -2] on (1 1 1) in fcc Cu"], "definition": "A segregation energy is that of the cell with the guest at a site, less that with it at the reference, 11.4 Å from the fault's middle. A negative one means that the fault binds the guest. The crystal has slipped by 0.53 of the vector, where its energy is highest, so a negative one lowers the barrier to slip.", "method": "r²SCAN, with plane waves and PAW, in a fixed periodic cell of 132 sites, in which the faults lie 23 Å apart and the guest 8.8 Å from its images. The learned potential PET-MAD, which knows no charge, relaxed 15 starts, with the guest or its neighbours pushed off each site. r²SCAN relaxed every atom, from each ideal site, keeping each start's symmetry, with each atomic plane's centre held sideways. The plane waves faded out smoothly about a cutoff of 450 eV, with Gaussian smearing of 0.2 eV, and energies are taken to zero width. It was relaxed on 4×4×1 k-points, and its energy is on 7×7×2. The DFT code's search for lower electronic states ran on each final structure, on the coarser mesh, and included magnetic ones. PBEsol and RPBE repeated the main sites as single points on r²SCAN's structures, at 360 and 360 eV. The structures were scaled by 0.997 for PBEsol and 1.027 for RPBE, which brings the pure host to that functional's own volume. There is no spin–orbit coupling, and no vibration or temperature. Neighbours are listed out to 3.08 Å, or to 1.22 times the nearest one's distance if that is more.", "known_errors": "These segregation energies haven't been checked against measurements. Wider or longer cells, or denser k-meshes, moved the energies of ten substitutional solutes in nonmagnetic elemental metals by 0.005 eV (5%) on average, and at most by 0.02. Larger cells weren't tried in compounds. A search with three times the starts and no symmetry changed one of 13 cases drawn at random, none of them an interstitial, by over 0.01 eV. That was Ni in TiN, by 0.06, which can leave its site in several directions. A metal's expansion is an estimate, corrected by the finer mesh's stress and a guessed stiffness, and can differ by 0.05 Å from its relaxed structure's.", "segregation_energy_on_the_site_nearest_the_fault's_middle_eV": {"r2SCAN": -0.035, "PBEsol": -0.034, "RPBE": -0.03}, "agreement": "The methods agree on the sign. They span 0.005, or 15% of their mean size.", "sites": [{"height_ang": -1.06, "segregation_energy_eV": {"r2SCAN": -0.035, "PBEsol": -0.034, "RPBE": -0.03}, "r2SCAN": {"without_the_guest": {"neighbours_ang": "2 Cu at 2.471, 9 Cu at 2.529, 1 Cu at 3.018, 1 Cu at 3.081", "bader_charge_e": 0.0}, "neighbours_ang": "2 Cu at 2.475, 6 Cu at 2.541, 3 Cu at 2.547, 1 Cu at 3.003, 1 Cu at 3.068", "move_off_the_site_ang": 0.01, "bader_charge_e": 0.84, "segregation_on_the_coarser_mesh_eV": -0.03}}, {"height_ang": -3.13, "segregation_energy_eV": {"r2SCAN": -0.003, "PBEsol": -0.002, "RPBE": -0.003}, "r2SCAN": {"without_the_guest": {"neighbours_ang": "12 Cu at 2.529", "bader_charge_e": 0.0}, "neighbours_ang": "9 Cu at 2.539, 3 Cu at 2.542", "move_off_the_site_ang": 0.0, "bader_charge_e": 0.84, "segregation_on_the_coarser_mesh_eV": -0.004}}, {"height_ang": -5.19, "segregation_energy_eV": {"r2SCAN": 0.001}, "r2SCAN": {"without_the_guest": {"neighbours_ang": "12 Cu at 2.528", "bader_charge_e": 0.0}, "neighbours_ang": "12 Cu at 2.539", "move_off_the_site_ang": 0.0, "bader_charge_e": 0.84, "segregation_on_the_coarser_mesh_eV": 0.005}}, {"height_ang": -9.32, "segregation_energy_eV": {"r2SCAN": 0.0}, "r2SCAN": {"without_the_guest": {"neighbours_ang": "12 Cu at 2.528", "bader_charge_e": 0.0}, "neighbours_ang": "12 Cu at 2.539", "move_off_the_site_ang": 0.0, "bader_charge_e": 0.84, "segregation_on_the_coarser_mesh_eV": 0.002}}, {"height_ang": -11.39, "role": "the reference", "stands_at_eV": 0.0, "r2SCAN": {"without_the_guest": {"neighbours_ang": "12 Cu at 2.528", "bader_charge_e": 0.0}, "neighbours_ang": "12 Cu at 2.539", "move_off_the_site_ang": 0.0, "bader_charge_e": 0.84}}], "change_in_the_fault's_energy_for_each_percent_of_those_sites_mJ_per_m2": {"about": "It's an estimate for dilute guests spread at random, with no segregation. One part sums the energies on the 6 atomic planes of Cu nearest the fault, and is uncertain by about 0.9, from the reference alone. The other is from the fault's own stress, as each per cent changes the lattice by +0.013%, taken as alike along all axes.", "r2SCAN": -2.0, "its_parts": {"from_the_sites": -2.1, "from_the_lattice": 0.1}}, "relaxation_volume_at_the_reference_from_the_cell's_pressure_r2SCAN_ang3": 0.4, "clean_fault_r2SCAN": {"energy_mJ_per_m2": 187, "expansion_along_the_normal_ang": 0.06, "volume_for_each_site_ang3": 11.46}, "perfect_crystal_r2SCAN": {"space_group": "Fm-3m (225)", "unstrained_cell_to_which_the_indices_refer": {"a_ang": 3.576, "b_ang": 3.576, "c_ang": 3.576, "alpha": 90.0, "beta": 90.0, "gamma": 90.0}, "bulk_modulus_at_fixed_shape_and_sites_GPa": 162}, "structures_r2SCAN": {"about": "The atoms are those nearest the guest, in Å from it, with z along the fault's normal.", "cell_ang": [[7.585, -4.379, 0.0], [0.0, 8.759, 0.0], [-0.594, -0.343, 22.775]], "at_a_height_of_-1.06_ang": ["Li 0.000 0.000 0.000", "Cu -0.594 1.126 2.123", "Cu 0.678 -1.077 2.123", "Cu 1.274 -2.196 -0.008", "Cu -1.265 2.201 -0.008", "Cu -1.271 -2.199 -0.012", "Cu -2.540 -0.002 -0.012", "Cu 1.270 2.203 -0.012", "Cu 2.543 -0.001 -0.012", "Cu -1.268 -0.732 -2.083", "Cu 0.002 1.467 -2.083", "Cu 1.271 -0.731 -2.083", "Cu -1.853 -1.070 2.108", "Cu 1.930 1.114 2.108", "Cu 0.002 -2.905 -2.068", "Cu -2.515 1.455 -2.068", "Cu 2.519 1.454 -2.067", "Cu -0.589 -3.255 2.109", "Cu -3.114 1.117 2.109", "Cu 3.195 -1.073 2.108", "Cu 0.668 3.303 2.108", "Cu -0.592 -0.342 4.176", "Cu -1.859 3.310 2.113", "Cu 1.937 -3.265 2.113", "Cu 0.002 -4.376 -0.010", "Cu -3.789 2.190 -0.010", "Cu -3.791 -2.189 -0.009", "Cu -1.261 3.654 -2.077", "Cu 2.534 -2.919 -2.077", "Cu -1.262 0.730 -4.141"], "at_the_reference": ["Li 0.000 0.000 0.000", "Cu 1.269 2.197 0.000", "Cu 2.537 0.000 0.000", "Cu -1.269 -2.197 0.000", "Cu 1.269 -2.197 0.000", "Cu -2.537 0.000 0.000", "Cu -1.269 2.197 0.000", "Cu -1.270 -0.733 -2.076", "Cu -1.270 0.733 2.076", "Cu 0.000 1.466 -2.076", "Cu 0.000 -1.466 2.076", "Cu 1.270 -0.733 -2.076", "Cu 1.270 0.733 2.076", "Cu -2.518 -1.454 2.058", "Cu 2.518 1.454 -2.058", "Cu 2.518 -1.454 2.058", "Cu 0.000 -2.907 -2.058", "Cu 0.000 2.907 2.058", "Cu -2.518 1.454 -2.058", "Cu 3.793 2.190 0.000", "Cu 0.000 4.379 0.000", "Cu 3.793 -2.190 0.000", "Cu 3.795 -0.733 -2.066", "Cu -2.532 2.920 2.066", "Cu -1.263 3.653 -2.066", "Cu -1.263 -3.653 2.066", "Cu 1.263 3.653 -2.066", "Cu 1.263 -3.653 2.066", "Cu 2.532 -2.920 -2.066", "Cu -3.795 0.733 2.066"]}, "run_times": ["r²SCAN relaxation of the perfect crystal, in the DFT code (1 atoms): 12 s on 8 vCPUs (AMD EPYC).", "r²SCAN single points of the perfect crystal, in the DFT code (11 atoms): 170 s on 8 vCPUs (AMD EPYC).", "r²SCAN relaxations and single points along a slip, in the DFT code, 2 runs (11 atoms): 108 to 1,056 s each on 16 vCPUs (AMD EPYC).", "a search of a guest's sites and forms on the learned potential PET-MAD (132 atoms): 47 s on 16 vCPUs (AMD EPYC).", "r²SCAN runs of the wide cell without a guest, in the DFT code, 2 runs (132 atoms): 103 to 477 s each on 16 vCPUs (AMD EPYC).", "r²SCAN relaxation and single point of a guest at one site, in the DFT code, 5 runs (132 atoms): 795 to 1,107 s each on 16 vCPUs (AMD EPYC).", "PBEsol search for the perfect crystal's volume, in the DFT code (1 atoms): 4 s on 8 vCPUs (AMD EPYC).", "PBEsol single points on r²SCAN's structures, in the DFT code, 3 runs (132 atoms): 294 to 477 s each on 16 vCPUs (AMD EPYC).", "RPBE search for the perfect crystal's volume, in the DFT code (1 atoms): 6 s on 8 vCPUs (AMD EPYC).", "RPBE single points on r²SCAN's structures, in the DFT code, 3 runs (132 atoms): 289 to 521 s each on 16 vCPUs (AMD EPYC)."]}